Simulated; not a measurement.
{"series": "Guests at the Σ7 (321)[-111] symmetric tilt boundary of W (bcc)", "what_changes": "the guest", "about": "These values are gathered from the members' own records, and the series may have further members that aren't given here. A pair of members is compared in the methods that have both. The methods disagree on it if two put it in opposite orders, each by more than any stated margin, and it's otherwise too close to tell if one is within that margin. Signs are counted likewise. A percentage is null where the mean size is within the margin. Agreement between methods doesn't show that they're right.", "quantities": [{"quantity": "segregation energy, in eV: the guest's lowest form at the boundary less its lowest in the bulk, so negative where it's bound", "methods_and_checks": [{"for": ["H", "B", "C", "N", "O", "Si", "P", "Ni"], "about": "r²SCAN relaxations, from a learned potential's search, with the other methods as single points on those structures, scaled to their own lattices. They're at 0 K, with one guest in a small periodic cell. In our tests on 14 cases in metals, twice the area moved the lowest segregation energy by 0.04 eV on average (6% of the mean size, and at most 0.20 eV), and the change in the work of separation by 0.05 eV on average (5% of the mean size, and at most 0.39 eV). Harder searches on other potentials found a form over 0.05 eV lower, in the bulk or at the boundary, in none of 40 random cases, and on the faces in 1 of 40. This sort missed its lab check, of segregation energies in metals. Differences between guests' enthalpies in one metal were off by 0.43 eV, or 139% of their measured size. The median of three of our higher-energy boundaries stood for a polycrystal. Ours is the lowest site's energy at 0 K, while a measurement is made hot, and averages over many sites."}, {"for": ["Co"], "about": "r²SCAN relaxations, from a learned potential's search, with the other methods as single points on those structures, scaled to their own lattices. They're at 0 K, with one guest in a small periodic cell. In our tests on 14 cases in metals, twice the area moved the lowest segregation energy by 0.04 eV on average (6% of the mean size, and at most 0.20 eV), and the change in the work of separation by 0.05 eV on average (5% of the mean size, and at most 0.39 eV). Harder searches on other potentials found a form over 0.05 eV lower, in the bulk or at the boundary, in none of 40 random cases, and on the faces in 1 of 40. This sort missed its lab check, of segregation energies in metals. Differences between guests' enthalpies in one metal were off by 0.43 eV, or 139% of their measured size. The median of three of our higher-energy boundaries stood for a polycrystal. Ours is the lowest site's energy at 0 K, while a measurement is made hot, and averages over many sites."}], "members": [{"member": "H", "r²SCAN": -1.01, "PBEsol": -1.02, "RPBE": -0.96}, {"member": "B", "r²SCAN": -3.54, "PBEsol": -3.49, "RPBE": -3.22}, {"member": "C", "r²SCAN": -2.29, "PBEsol": -2.25, "RPBE": -2.02}, {"member": "N", "r²SCAN": -2.3, "PBEsol": -2.25, "RPBE": -2.14}, {"member": "O", "r²SCAN": -3.05, "PBEsol": -2.93, "RPBE": -2.84}, {"member": "Si", "r²SCAN": -1.31, "PBEsol": -1.21, "RPBE": -1.19}, {"member": "P", "r²SCAN": -2.62, "PBEsol": -2.24, "RPBE": -2.33}, {"member": "Co", "r²SCAN": -1.01, "PBEsol": -1.36, "RPBE": -1.12}, {"member": "Ni", "r²SCAN": -1.43, "PBEsol": -1.36, "RPBE": -1.23}], "agreement": {"margin": 0.05, "PBEsol against r²SCAN": {"on_each_member's_sign": {"agree": 9, "disagree": 0}, "on_each_pair's_order": {"agree": 30, "disagree": 1, "too_close_to_tell": 5}, "mean_difference": 0.05, "mean_absolute_difference_as_percent_of_the_mean_size": 6.3, "mean_absolute_difference_in_changes_between_members_as_percent_of_their_mean_size": 17.5}, "RPBE against r²SCAN": {"on_each_member's_sign": {"agree": 9, "disagree": 0}, "on_each_pair's_order": {"agree": 33, "disagree": 0, "too_close_to_tell": 3}, "mean_difference": 0.168, "mean_absolute_difference_as_percent_of_the_mean_size": 9.3, "mean_absolute_difference_in_changes_between_members_as_percent_of_their_mean_size": 14.1}}}, {"quantity": "change in the ideal work of separation, in eV for each guest, when the boundary is parted into two free faces, with the guest in its lowest form on or just under either face", "methods_and_checks": [{"for": ["H", "B", "C", "N", "O", "Si", "P", "Ni"], "about": "r²SCAN relaxations, from a learned potential's search, with the other methods as single points on those structures, scaled to their own lattices. They're at 0 K, with one guest in a small periodic cell. In our tests on 14 cases in metals, twice the area moved the lowest segregation energy by 0.04 eV on average (6% of the mean size, and at most 0.20 eV), and the change in the work of separation by 0.05 eV on average (5% of the mean size, and at most 0.39 eV). Harder searches on other potentials found a form over 0.05 eV lower, in the bulk or at the boundary, in none of 40 random cases, and on the faces in 1 of 40. This sort passed its lab check, of the sign of a guest's effect on cohesion in metals. Most of those measurements are loose, and the size of the change is unchecked."}, {"for": ["Co"], "about": "r²SCAN relaxations, from a learned potential's search, with the other methods as single points on those structures, scaled to their own lattices. They're at 0 K, with one guest in a small periodic cell. In our tests on 14 cases in metals, twice the area moved the lowest segregation energy by 0.04 eV on average (6% of the mean size, and at most 0.20 eV), and the change in the work of separation by 0.05 eV on average (5% of the mean size, and at most 0.39 eV). Harder searches on other potentials found a form over 0.05 eV lower, in the bulk or at the boundary, in none of 40 random cases, and on the faces in 1 of 40. This sort passed its lab check, of the sign of a guest's effect on cohesion in metals. Most of those measurements are loose, and the size of the change is unchecked."}], "members": [{"member": "H", "r²SCAN": -0.98, "PBEsol": -0.82, "RPBE": -0.95}, {"member": "B", "r²SCAN": 0.77, "PBEsol": 0.84, "RPBE": 0.77}, {"member": "C", "r²SCAN": 0.12, "PBEsol": 0.2, "RPBE": 0.04}, {"member": "N", "r²SCAN": -1.22, "PBEsol": -1.02, "RPBE": -1.29}, {"member": "O", "r²SCAN": -2.46, "PBEsol": -2.31, "RPBE": -2.6}, {"member": "Si", "r²SCAN": -0.99, "PBEsol": -0.88, "RPBE": -0.9}, {"member": "P", "r²SCAN": -1.4, "PBEsol": -1.26, "RPBE": -1.33}, {"member": "Co", "r²SCAN": -0.18, "PBEsol": 0.02, "RPBE": -0.14}, {"member": "Ni", "r²SCAN": -0.22, "PBEsol": -0.21, "RPBE": -0.31}], "agreement": {"margin": 0.05, "PBEsol against r²SCAN": {"on_each_member's_sign": {"agree": 8, "disagree": 0, "too_close_to_tell": 1}, "on_each_pair's_order": {"agree": 34, "disagree": 0, "too_close_to_tell": 2}, "mean_difference": 0.124, "mean_absolute_difference_as_percent_of_the_mean_size": 13.4, "mean_absolute_difference_in_changes_between_members_as_percent_of_their_mean_size": 6.6}, "RPBE against r²SCAN": {"on_each_member's_sign": {"agree": 8, "disagree": 0, "too_close_to_tell": 1}, "on_each_pair's_order": {"agree": 33, "disagree": 0, "too_close_to_tell": 3}, "mean_difference": -0.0167, "mean_absolute_difference_as_percent_of_the_mean_size": 7.3, "mean_absolute_difference_in_changes_between_members_as_percent_of_their_mean_size": 8.6}}}]}